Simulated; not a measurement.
{"capacitor": "A film of polar (Pca2₁) Hf₀.₅Zr₀.₅O₂ (001), 8 cation planes thick, at the polar bulk's lattice, between W(110) electrodes, polarised upwards, with one added H atom between cation planes 3 and 4", "model": "It's a periodic stack at 0 K, which starts as one domain with abrupt, coherent interfaces, though the search may move their outermost anions. One slab of the electrode joins the film's top to the next image's bottom, which shorts the capacitor. The cell's area is 79.2 Å², each plane has 6 of the film's cations, and the electrodes are strained onto it. The alloy is one ordered arrangement, with the same composition in every layer, so its gap can differ from a random alloy's. Unless a change is named, the film starts stoichiometric, with each face ending in half of a plane of O, one for each outermost cation. Polarisation is counted from the cubic fluorite's, with every O kept between its two planes of cations.", "method": "Plane-wave PAW DFT in VASP 6.6.1 at 520 eV, with 2 irreducible k-points, Gaussian smearing of 0.15 eV and no spin. For each face the learned potential PET-MAD proposed structures, from a basin-hopping search of the registry and the outermost atoms' places, at one orientation of the electrode. Where it found several low ones, they were ranked by three DFT steps each, in a film of 6 cation planes whose middle was held as in the bulk. The whole stack's atoms and its third cell vector were then relaxed in r²SCAN+rVV10, with PET-MAD proposing the steps. Every other method is a single point on that structure. In that relaxed stack PET-MAD tried 24 places for the atom. After three DFT steps its best starts had 0.00 eV and 0.06 eV over the one that was relaxed in r²SCAN+rVV10, as a neutral cell. The defect repeats every 79 Å² (1.3×10¹⁴ cm⁻²), with its nearest image 5.2 Å away. A defect can trade electrons with the electrodes, and a charged one is then a sheet of charge, which can cost more than a dilute one would. The H comes from H₂ at 0 K, with no zero-point energy or correction of the molecule's binding. Where atoms took each other's sites, the defect is given where it ended. The bands' shifts are those of the electrostatic potential at the cations. A barrier is the distance from the Fermi level to the film's band edge, extrapolated to its outermost cations along the straight line of the electrostatic potential at its middle's atoms, whose slope is the field. In a polar (001) fluorite that line is fitted with a tail from each face, which falls to 31% a plane, so its field is the one that the middle would have without the faces' distortions. r²SCAN+rVV10's edges are those of a crystal that repeats the film's middle, on a Γ-centred mesh and without spin–orbit coupling. A layer's offset is null where it lacks a fifth or more of the bulk's anions.", "known_errors": "These energies have no measured values to be checked against. Faces of nearly the same energy can have very different barriers, and the search can miss a lower one. Between HfO₂, Hf₀.₅Zr₀.₅O₂ and ZrO₂ on one electrode, beyond the usual shift between those films, 30% of the barriers differed by over 0.25 eV (14% of their mean), and the worst by 2.5 eV, which can reverse the change on switching. So such a difference may come from the face that was found, and not from the film or electrode.", "numerical_checks": "The relaxation took 6 DFT points, and left a largest force of 0.032 eV/Å. A single point with spin ended with no moment over 0.05 µB.", "the_film's_bulk": {"lattice": "stress-free", "atoms_in_its_cell": 12, "that_cell's_r²SCAN+rVV10_edges_A": [5.245, 5.035, 5.057], "angles_deg": [90.0, 90.0, 90.0], "gaps_eV": {"r²SCAN+rVV10": 4.59, "PBEsol": 4.03, "LDA": 3.97, "RPBE": 4.14, "TASK": 5.33, "HSE06": 5.75}, "the_polar_phase's_r²SCAN+rVV10_polarisation_across_the_film_uC_per_cm2": 54.7, "its_PBEsol_optical_permittivity": 5.22}, "the_electrodes": {"crystal": "bcc W", "face": "W(110)", "r²SCAN+rVV10_bulk_a_b_c_A": [3.153, 3.153, 3.153], "principal_strains_to_fit_the_film_percent": [2.1, 0.3], "atomic_planes": 5, "atoms_in_its_first_plane": {"W": 11}}, "energy_to_make_it_eV": {"r²SCAN+rVV10": 1.1, "PBEsol": 0.91, "LDA": 0.74, "RPBE": 1.38, "the_methods_agree_in_sign": "yes", "PBEsol_on_a_finer_k-mesh": 0.89}, "without_the_defect": {"outcome": "It stays polar, with 107% of the bulk's polarisation across its middle.", "r²SCAN+rVV10_barriers_at_the_bottom_and_top_eV": {"for_electrons": [1.56, 2.04], "for_holes": [3.06, 2.58]}, "r²SCAN+rVV10_upward_field_MV_per_cm": 2.7}, "r²SCAN+rVV10_surroundings": {"the_moved_or_added_atom": {"height_above_the_bottom_cation_plane_A": 5.38, "its_nearest_atoms_A": "O 0.97; O 1.90; O 2.30; Hf 2.40; Hf 2.47; O 2.49; O 2.50; O 2.51", "Bader_charge_e": 0.61}, "electrons_that_the_electrode's_own_atoms_gain_at_the_bottom_and_top_by_Bader": [0.15, 0.08], "cation_planes_from_the_bottom": {"height_A": [0.0, 2.5, 5.05, 7.63, 10.14, 12.66, 15.16, 17.64], "cations'_offset_above_their_layer's_anions_A": [null, 0.25, 0.28, 0.34, 0.34, 0.34, 0.34, null], "that_offset_in_the_bulk_A": [0.29, 0.29, 0.29, 0.29, 0.29, 0.29, 0.29, 0.29], "states_at_the_Fermi_level_per_eV_and_cation": [0.12, 0.0074, 0.00041, 3.1e-05, 5.8e-05, 0.00064, 0.0081, 0.22], "cations'_mean_Bader_charge_e": [2.43, 2.67, 2.67, 2.66, 2.67, 2.67, 2.66, 2.26], "that_offset_without_the_defect_A": [null, 0.29, 0.31, 0.31, 0.31, 0.32, 0.32, null], "the_defect's_shift_of_the_bands_against_the_Fermi_level_eV": [-0.11, -0.29, -0.43, -0.4, -0.31, -0.21, -0.12, 0.0]}}, "r²SCAN+rVV10_structure": {"formula": "O96Hf24Zr24W55H1", "cell_A": [[5.245, 0.0, 0.0], [0.005, 15.105, 0.0], [-0.375, 3.666, 31.736]], "only_these_atoms_are_printed": "those within 4.5 Å of the defect", "atoms_x_y_z_A": "O 4.05 8.62 1.24; Hf 0.17 7.57 2.44; Zr 2.77 4.92 2.53; O 1.91 6.64 3.20; O 4.52 11.01 3.22; O 4.54 5.96 3.32; O 1.15 8.97 3.73; O 3.81 8.65 3.75; O 1.17 3.95 3.78; O 3.82 3.56 3.79; Zr 2.49 7.68 5.00; Hf 5.08 10.04 5.01; Hf 5.00 4.80 5.04; H 5.11 7.25 5.38; O 0.58 6.67 5.70; O 3.26 5.93 5.71; O 3.31 10.94 5.73; O 4.09 8.58 6.27; O 1.41 8.98 6.30; O 1.31 4.04 6.32; O 3.95 3.55 6.34; Zr 2.79 10.04 7.59; Zr 2.77 4.99 7.62; Hf 0.17 7.73 7.71; O 1.92 6.73 8.22; O 4.56 5.98 8.25; O 3.87 8.64 8.86; O 1.24 9.09 8.88"}, "run_times": ["r²SCAN+rVV10 relaxation of the film's bulk crystal in VASP (12 atoms): 974 s on 32 vCPUs (AMD EPYC).", "r²SCAN+rVV10, PBEsol, LDA, RPBE, TASK band edges of the film's bulk crystal in VASP (12 atoms): 110 s on 32 vCPUs (AMD EPYC).", "HSE06 band edges of the film's bulk crystal in VASP (12 atoms): 2,856 s on 32 vCPUs (AMD EPYC).", "r²SCAN+rVV10 Berry phases and PBEsol optical permittivity of the film's bulk crystal in VASP (12 atoms): 1,084 s on 32 vCPUs (AMD EPYC).", "r²SCAN+rVV10 relaxation of an electrode's bulk crystal in VASP (2 atoms): 181 s on 16 vCPUs (AMD EPYC).", "r²SCAN+rVV10 relaxation and single points of a molecule in VASP (2 atoms): 117 s on 16 vCPUs (AMD EPYC).", "search for an interface's structure with the learned potential PET-MAD, 2 runs (127 atoms): 578 to 656 s each on 32 vCPUs (Intel Xeon).", "first relaxation of a capacitor with the learned potential PET-MAD, 8 runs (163 to 199 atoms): 20 to 67 s each on 8 vCPUs (AMD EPYC).", "r²SCAN+rVV10 relaxation of a capacitor in VASP, with steps from PET-MAD, 11 runs (163 to 200 atoms): 1,349 to 3,945 s each on 32 vCPUs (AMD EPYC, Intel Xeon).", "search for a defect's site with the learned potential PET-MAD (199 atoms): 159 s on 32 vCPUs (AMD EPYC).", "r²SCAN+rVV10 single point of a capacitor in VASP, with Bader charges by critic2, 2 runs (199 to 200 atoms): 1,556 to 2,313 s each on 32 vCPUs (AMD EPYC).", "PBEsol, LDA, RPBE single points of a capacitor in VASP, 2 runs (199 to 200 atoms): 1,621 to 1,878 s each on 32 vCPUs (AMD EPYC).", "PBEsol single point of a capacitor in VASP, 2 runs (199 to 200 atoms): 1,094 to 2,415 s each on 32 vCPUs (AMD EPYC).", "r²SCAN+rVV10 single point of a capacitor with spin in VASP, 2 runs (199 to 200 atoms): 2,469 to 3,901 s each on 32 vCPUs (AMD EPYC).", "tighter r²SCAN+rVV10 single point of a capacitor with spin in VASP (199 atoms): 4,264 s on 32 vCPUs (AMD EPYC).", "TASK single point of a capacitor in VASP (199 atoms): 2,053 s on 32 vCPUs (AMD EPYC).", "r²SCAN+rVV10 band edges and Berry phase of a crystal that repeats the film's middle in VASP (12 atoms): 81 s on 32 vCPUs (AMD EPYC)."]}